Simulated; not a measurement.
{"formula": "PtAgSn2", "space_group": "P-3m1", "property": "Bader charges", "method": {"name": "r²SCAN, with Bader's analysis of the density", "program": "our DFT code", "known_error": "In our tests on over 100 crystals, our DFT code's and VASP's mean charges of an element differed by 0.01 e in the median, and by about 0.3 e at most, in perchlorates, where our DFT code's match a calculation with all the electrons."}, "notes": ["A Bader charge is not an oxidation state: in a salt it's usually smaller, and in an alloy it also counts how the atoms share the space.", "Our own script averages the atoms' charges, and gives any maximum of the density on a bond between two like atoms of a non-metal or metalloid to those atoms.", "Electrons between the atoms, as in an electride, count as an atom's unless the density has a maximum there.", "The values leave out spin–orbit coupling."], "structure": {"cell": {"a": 4.216, "c": 5.662}, "sites": [["Pt", "1a", 0, 0, 0], ["Ag", "1b", 0, 0, 0.5], ["Sn", "2d", "1/3", "2/3", 0.219]], "relaxed_in": "r²SCAN", "starting_structure": "a guess, made by putting other elements into a structure that a learned potential had relaxed, and scaling its cell"}, "values": {"mean_charges_e": {"Pt": -1.13, "Ag": -0.14, "Sn": 0.63}, "mean_basin_volumes_Å3": {"Pt": 23.2, "Ag": 20.3, "Sn": 21.8}}, "ground_state": {"method": "r²SCAN", "program": "our DFT code", "energy_above_hull_meV_per_atom": 49, "magnetic_order": "none"}, "run_times": {"this_property": ["Our DFT code, r²SCAN single point with Bader charges (4 atoms, 2,916 k-points): 20 s on 4 vCPUs (AMD EPYC)."]}}